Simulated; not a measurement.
{"property": "segregation of a dopant, solute or vacancy to a planar fault", "host": "CdTe", "host_structure": "zinc-blende", "fault": "coherent twin boundary on (1 1 1)", "guest": "Sc on a site of Cd, at a charge of +1", "series": ["Guests on sites of Cd at the coherent twin boundary on (1 1 1) in zinc-blende CdTe"], "definition": "A segregation energy is that of the cell with the guest at a site, less that with it at the reference, 9.0 Å from the fault's middle. A negative one means that the fault binds the guest. The twin is a rotated one, which keeps the crystal's polarity. The cell has a uniform background of opposite charge, and no free carriers. The record is for this charge alone, which needn't be the stable one. The fault is polar: in r²SCAN an electron's potential energy steps by +0.008 eV across it, as the height rises towards the cation face. So a positive guest lies 0.008 eV higher anywhere below the fault, until free carriers screen the step. Its energies are shifted to count from the crystal on the other side, with the repeated cell's own field taken out. Every method takes r²SCAN's step, so they agree more than they otherwise would.", "method": "r²SCAN, with plane waves and PAW, in a fixed periodic cell of 240 sites, in which the faults lie 19 Å apart and the guest 16.1 Å from its images. The learned potential PET-MAD, which knows no charge, relaxed 20 starts, with the guest or its neighbours pushed off each site. r²SCAN relaxed every atom, from each ideal site, shaken and without symmetry. The plane waves faded out smoothly about a cutoff of 390 eV, with Gaussian smearing of 0.01 eV, and energies are taken to zero width. The k-mesh was 2×2×1, shifted off Γ. The DFT code's search for lower electronic states ran on each final structure, and included magnetic ones. HSE06 and PBEsol repeated the main sites as single points on r²SCAN's structures, at 300 and 300 eV. The structures were scaled by 0.990 for PBEsol, which brings the pure host to that functional's own volume. There is no spin–orbit coupling, and no vibration or temperature. Neighbours are listed out to 3.46 Å, or to 1.22 times the nearest one's distance if that is more.", "known_errors": "No segregation energy has been checked against a measurement. Wider or longer cells moved ten guests' energies by 0.003 eV (3%) on average, and at most by 0.019. A search with about three times the starts, and harder shakes, changed one of 32 cases drawn at random by over 0.01 eV: an interstitial H, by 0.08. None of those guests had a lone pair.", "segregation_energy_on_the_site_nearest_the_fault's_middle_eV": {"r2SCAN": -0.012, "HSE06": -0.01, "PBEsol": -0.017}, "agreement": "A method is within 0.01 of zero, so the sign is unsure. They span 0.007, or 54% of their mean size.", "sites": [{"height_ang": -1.42, "segregation_energy_eV": {"r2SCAN": -0.012, "HSE06": -0.01, "PBEsol": -0.017}, "r2SCAN": {"without_the_guest": {"stacking": "hexagonal", "neighbours_ang": "4 Te at 2.842", "bader_charge_e": 0.62}, "neighbours_ang": "1 Te at 2.805, 3 Te at 2.811", "move_off_the_site_ang": 0.01, "bader_charge_e": 1.69, "gap_on_a_mesh_that_misses_the_band_edges_eV": 1.63}}, {"height_ang": 2.37, "segregation_energy_eV": {"r2SCAN": -0.011, "HSE06": -0.012, "PBEsol": -0.014}, "r2SCAN": {"without_the_guest": {"stacking": "cubic", "neighbours_ang": "4 Te at 2.840", "bader_charge_e": 0.62}, "neighbours_ang": "4 Te at 2.810", "move_off_the_site_ang": 0.03, "bader_charge_e": 1.7, "gap_on_a_mesh_that_misses_the_band_edges_eV": 1.62}}, {"height_ang": -5.21, "segregation_energy_eV": {"r2SCAN": 0.005}, "r2SCAN": {"without_the_guest": {"stacking": "cubic", "neighbours_ang": "4 Te at 2.840", "bader_charge_e": 0.62}, "neighbours_ang": "1 Te at 2.805, 3 Te at 2.810", "move_off_the_site_ang": 0.0, "bader_charge_e": 1.69, "gap_on_a_mesh_that_misses_the_band_edges_eV": 1.63}}, {"height_ang": 6.16, "segregation_energy_eV": {"r2SCAN": 0.0}, "r2SCAN": {"without_the_guest": {"stacking": "cubic", "neighbours_ang": "4 Te at 2.840", "bader_charge_e": 0.62}, "neighbours_ang": "4 Te at 2.809", "move_off_the_site_ang": 0.0, "bader_charge_e": 1.69, "gap_on_a_mesh_that_misses_the_band_edges_eV": 1.63}}, {"height_ang": -9.0, "role": "the reference", "stands_at_eV": 0.008, "r2SCAN": {"without_the_guest": {"stacking": "cubic", "neighbours_ang": "4 Te at 2.840", "bader_charge_e": 0.62}, "neighbours_ang": "4 Te at 2.809", "move_off_the_site_ang": 0.0, "bader_charge_e": 1.69, "gap_on_a_mesh_that_misses_the_band_edges_eV": 1.63}}], "clean_fault_r2SCAN": {"energy_mJ_per_m2": 4.6, "expansion_along_the_normal_ang": 0.01, "volume_for_each_site_ang3": 35.27}, "perfect_crystal_r2SCAN": {"space_group": "F-43m (216)", "unstrained_cell_to_which_the_indices_refer": {"a_ang": 6.558, "b_ang": 6.558, "c_ang": 6.558, "alpha": 90.0, "beta": 90.0, "gamma": 90.0}, "bulk_modulus_at_fixed_shape_and_sites_GPa": 40, "unstrained_gap_eV": 1.17}, "structures_r2SCAN": {"about": "The atoms are those nearest the guest, in Å from it, with z along the fault's normal.", "cell_ang": [[13.911, -8.031, 0.0], [0.0, 16.063, 0.0], [0.0, 0.0, 37.88]], "at_a_height_of_-1.42_ang": ["Sc 0.000 0.000 0.000", "Te 0.001 0.000 2.805", "Te 2.292 1.324 -0.947", "Te -0.001 -2.647 -0.948", "Te -2.292 1.323 -0.947", "Cd 2.358 -4.032 0.013", "Cd 4.672 -0.026 0.013", "Cd 2.313 4.060 0.014", "Cd -2.313 4.061 0.013", "Cd -2.360 -4.034 0.014", "Cd -4.673 -0.027 0.014", "Cd -2.357 1.362 3.807", "Cd 0.002 -2.724 3.807", "Cd 2.360 1.362 3.807", "Cd -2.312 1.334 -3.848", "Cd 2.313 1.335 -3.851", "Cd 0.000 -2.671 -3.851"], "at_the_reference": ["Sc 0.000 0.000 0.000", "Te 0.000 0.000 2.806", "Te 2.293 1.325 -0.938", "Te -0.001 -2.649 -0.938", "Te -2.294 1.325 -0.936", "Cd 4.671 -0.026 0.020", "Cd 2.359 -4.033 0.020", "Cd 2.313 4.061 0.021", "Cd -4.673 -0.027 0.020", "Cd -2.361 -4.034 0.021", "Cd -2.312 1.335 -3.838", "Cd -2.314 4.063 0.021", "Cd 0.000 -2.670 -3.841", "Cd 2.313 1.336 -3.842", "Cd -2.359 -1.362 3.806", "Cd 2.358 -1.362 3.806", "Cd -0.001 2.723 3.805"]}, "run_times": ["r²SCAN relaxation of the perfect crystal, in the DFT code (2 atoms): 9 s on 8 vCPUs (AMD EPYC).", "r²SCAN relaxation of a fault, with single points of it and of the perfect crystal, in the DFT code, 2 runs (20 to 36 atoms): 92 to 257 s each on 16 vCPUs (AMD EPYC).", "a search of a guest's sites and forms on the learned potential PET-MAD (240 atoms): 130 s on 16 vCPUs (AMD EPYC).", "r²SCAN runs of the wide cell without a guest, in the DFT code, 2 runs (240 atoms): 73 to 356 s each on 16 vCPUs (AMD EPYC).", "r²SCAN relaxation and single point of a guest at one site, in the DFT code, 5 runs (240 atoms): 39 to 41 s each on one H100.", "HSE06 single points on r²SCAN's structures, in the DFT code (240 atoms): 187 s on one H100.", "PBEsol search for the perfect crystal's volume, in the DFT code (2 atoms): 4 s on 8 vCPUs (AMD EPYC).", "PBEsol single points on r²SCAN's structures, in the DFT code, 3 runs (240 atoms): 574 to 1,090 s each on 16 vCPUs (Intel Xeon)."]}